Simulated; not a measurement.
{"series": "Adsorption of MoO2Cl2 on H-ended Si", "what_changes": "the face", "about": "These values are gathered from the members' own records, and the series may have further members that aren't given here. A pair of members is compared in the methods that have both. The methods disagree on it if two put it in opposite orders, each by more than any stated margin, and it's otherwise too close to tell if one is within that margin. Signs are counted likewise. A percentage is null where the mean size is within the margin. Agreement between methods doesn't show that they're right.", "quantities": [{"quantity": "adsorption energy, in eV", "methods_and_checks": ["Plane-wave PAW DFT, with one adsorbate in a periodic slab's cell. A learned potential proposed the poses, r²SCAN+rVV10 relaxed the best, and the other functionals took its lowest structure, which they relaxed again on metals and left as it was elsewhere, so another form may be lower in them. Each value is for the lowest structure found in which the adsorbate stays whole, counted from the clean slab and the free adsorbate, and is negative for binding. A member that reacted in every start, or in effect in its lowest structure, is missing. Reactions weren't searched for and no barrier was calculated, so a member with no remark on a lower product may be only metastable too. Members can also differ in their cell, as each one's coverage shows, and unlike surfaces in their slab's thickness and in how fully they're ended."], "members": [{"member": "Si(100)-(2×1), with one H on each dimer atom", "note": "0.8 per nm²; no bond to the surface; the search also met a lower product of a reaction, at -1.39 eV in r²SCAN+rVV10; its class is unchecked against measurements", "r²SCAN+rVV10": -0.44, "rev-vdW-DF2": -0.39, "RPBE-D3": -0.44, "HSE06-D3": -0.65, "ωB97M-V": -0.51}, {"member": "Si(110), with one H on each top Si atom", "note": "0.8 per nm²; no bond to the surface; the search also met a lower product of a reaction, at -0.59 eV in r²SCAN+rVV10; its class is unchecked against measurements", "r²SCAN+rVV10": -0.35, "rev-vdW-DF2": -0.32, "RPBE-D3": -0.37, "HSE06-D3": -0.51, "ωB97M-V": -0.4}, {"member": "Si(111), with one H on each top Si atom", "note": "0.9 per nm²; no bond to the surface; the search also met a lower product of a reaction, at -0.43 eV in r²SCAN+rVV10; its class is unchecked against measurements", "r²SCAN+rVV10": -0.3, "rev-vdW-DF2": -0.3, "RPBE-D3": -0.35, "HSE06-D3": -0.5, "ωB97M-V": -0.35}], "agreement": {"margin": 0.05, "all methods": {"on_each_member's_sign": {"agree": 3, "disagree": 0}, "on_each_pair's_order": {"agree": 2, "disagree": 0, "too_close_to_tell": 1}}, "rev-vdW-DF2 against r²SCAN+rVV10": {"on_each_member's_sign": {"agree": 3, "disagree": 0}, "on_each_pair's_order": {"agree": 2, "disagree": 0, "too_close_to_tell": 1}, "mean_difference": 0.0267, "mean_absolute_difference_as_percent_of_the_mean_size": 7.3, "mean_absolute_difference_in_changes_between_members_as_percent_of_their_mean_size": 35.7}, "RPBE-D3 against r²SCAN+rVV10": {"on_each_member's_sign": {"agree": 3, "disagree": 0}, "on_each_pair's_order": {"agree": 2, "disagree": 0, "too_close_to_tell": 1}, "mean_difference": -0.0233, "mean_absolute_difference_as_percent_of_the_mean_size": 6.4, "mean_absolute_difference_in_changes_between_members_as_percent_of_their_mean_size": 35.7}, "HSE06-D3 against r²SCAN+rVV10": {"on_each_member's_sign": {"agree": 3, "disagree": 0}, "on_each_pair's_order": {"agree": 2, "disagree": 0, "too_close_to_tell": 1}, "mean_difference": -0.19, "mean_absolute_difference_as_percent_of_the_mean_size": 52.3, "mean_absolute_difference_in_changes_between_members_as_percent_of_their_mean_size": 35.7}, "ωB97M-V against r²SCAN+rVV10": {"on_each_member's_sign": {"agree": 3, "disagree": 0}, "on_each_pair's_order": {"agree": 2, "disagree": 0, "too_close_to_tell": 1}, "mean_difference": -0.0567, "mean_absolute_difference_as_percent_of_the_mean_size": 15.6, "mean_absolute_difference_in_changes_between_members_as_percent_of_their_mean_size": 14.3}}}]}